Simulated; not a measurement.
{"formula": "FrH2PO2", "space_group": "Pnma", "property": "relaxed structure and formation energy", "method": {"name": "r²SCAN", "program": "dft", "known_error": "On oxides and halides in our tests, it missed measured formation enthalpies by 0.07 eV per atom and volumes by 1% on average."}, "notes": ["The values with spin–orbit coupling rest on a further run, with no atom moved. All the others leave it out.", "The hull is built from a list of measured and predicted phases of these elements, in the same method. Most of those were relaxed by a learned potential and then loosely by DFT, which in a few left the potential's cell as it was.", "The formation energy leaves out zero-point energy, which matters with so much hydrogen.", "A label such as H1 counts that element's sites, in the structure's order.", "Our list of phases has no other structure of this formula, so none was compared.", "Nearly all the compounds of Fr from which the hull is built are copies of like elements' compounds, so a missing competing phase is likelier than usual.", "Francium has no stable isotope, so this crystal is radioactive.", "The gap in r²SCAN is typically 20 to 30% too narrow, by our tests."], "structure": {"cell": {"a": 8.588, "b": 6.826, "c": 8.019}, "sites": [["Fr", "4c", 0.1322, 0.25, 0.1387], ["H", "4c", 0.2413, 0.25, 0.5514], ["H", "4c", 0.4851, 0.25, 0.9423], ["P", "4c", 0.1152, 0.25, 0.6677], ["O", "8d", 0.1179, 0.06, 0.7625]], "relaxed_in": "r²SCAN", "before_relaxation": {"source": "a guess, made by putting other elements into another crystal's structure, with its cell estimated from like compounds, by learned potentials and a fit to DFT's volumes", "space_group": "Pnma", "cell": {"a": 8.499, "b": 6.755, "c": 8.064}, "sites": [["Fr", "4c", 0.1344, 0.25, 0.1364], ["H", "4c", 0.236, 0.25, 0.549], ["H", "4c", 0.4736, 0.25, 0.9334], ["P", "4c", 0.1113, 0.25, 0.6711], ["O", "8d", 0.1177, 0.0554, 0.7668]]}}, "values": {"formation_energy_eV_per_atom": -1.411, "energy_above_hull_meV_per_atom": 19, "band_gap_eV": 5.58, "gap_is_direct": false, "least_direct_gap_eV": 5.68, "density_g_per_cm3": 4.07, "volume_Å3_per_atom": 19.59, "magnetic_order": "none", "formation_energy_with_spin_orbit_eV_per_atom": -1.411, "band_gap_with_spin_orbit_eV": 5.56, "least_direct_gap_with_spin_orbit_eV": 5.67, "dimensions_of_bonding": 3, "is_polar": false, "nearest_neighbours_Å": {"H–P": 1.42, "P–O": 1.5, "Fr–O": 3.12}, "neighbours": {"Fr": "6 O (2 at 3.12, 2 at 3.17 and 2 at 3.29 Å) and 6 H at 3.42 to 3.69 Å", "H1": "1 P at 1.43 Å and 4 Fr (1 at 3.44, 2 at 3.65 and 1 at 3.69 Å)", "H2": "1 P at 1.42 Å and 2 Fr at 3.42 and 3.59 Å", "P": "2 H at 1.42 and 1.43 Å and 2 O at 1.50 Å (O–P–O 119°)", "O": "1 P at 1.50 Å and 3 Fr (1 at 3.12, 1 at 3.17 and 1 at 3.29 Å)"}, "shortest_distances_of_other_pairs_Å": {"Fr–P": 3.78}, "lowest_mixture_of_other_formulas": [{"formula": "Fr4P2O7", "space_group": "P6_3/mmc", "share_of_atoms": 0.433, "formation_energy_eV_per_atom": -2.352, "structure_is_by_analogy": true}, {"formula": "PH3", "space_group": "Pnma", "share_of_atoms": 0.267, "formation_energy_eV_per_atom": -0.032, "structure_is_from": "our own calculations"}, {"formula": "FrH2PO3", "space_group": "P2_1/c", "share_of_atoms": 0.233, "formation_energy_eV_per_atom": -1.725, "structure_is_by_analogy": true}, {"formula": "H2", "share_of_atoms": 0.067}], "energy_above_that_mixture_meV_per_atom": 19}, "notes_on_the_results": {"notes": ["DFT reaches this structure both by itself and after a learned potential has taken the relaxation's first steps. No distortion of lower symmetry was looked for, except any that an order of spins or orbitals brings, so the crystal may be unstable against one.", "The formation energy is relative to bcc Fr (a calculated form, as the solid has never been made), H₂ molecules, black P (measured enthalpies usually start from red P or else from white P, which lies higher) and O₂ molecules.", "The relaxed crystal is itself among the listed phases, one built by analogy with a form of CsH₂PO₂.", "No moments survive from a start with parallel spins.", "The band gap is indirect, from the zone-boundary point k = (0, 0.5, 0.5) to a point near k = (0, 0, 0.42). The least direct gap lies at a point near k = (0, 0.07, 0.4). Here k is in the reciprocal axes of the conventional cell."]}, "run_times": {"relaxation_and_ground_state": ["The learned potential PET-MAD, first guess at the structure, which DFT may not use (24 atoms): 23 s on 4 vCPUs (Intel Xeon).", "r²SCAN single point, 3 runs (24 atoms): from 22 s (3×3×3 k-mesh) to 1.7 min (24 k-points, spin-polarised) on 4 vCPUs (Intel Xeon), summing to 3.8 min.", "r²SCAN single point (24 atoms, 96 k-points): 14 s on 16 vCPUs (Intel Xeon).", "r²SCAN relaxation, 3 runs (24 atoms): from 14 s (24 k-points, 2 steps) to 65 s (24 k-points, 8 steps) on 16 vCPUs (Intel Xeon), summing to 1.8 min.", "r²SCAN single point with band energies, 2 runs (24 atoms, 24 k-points): 10 s (bands at 22 k-points) and 16 s (bands at 57 k-points) on 16 vCPUs (Intel Xeon).", "r²SCAN single point with band energies (24 atoms, 24 k-points, bands at 14 k-points): 51 s on 4 vCPUs (Intel Xeon).", "r²SCAN+SOC single point with band energies (24 atoms, 3×3×3 k-mesh, bands at 15 k-points): 2.5 min on 16 vCPUs (Intel Xeon).", "Together these used 98 vCPU-minutes."]}}